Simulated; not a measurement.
{"property": "segregation of a dopant, solute or vacancy to a planar fault", "host": "MoSi2", "host_structure": "C11b", "fault": "stacking fault on (1 1 0), with a shift of 1/4[1 -1 1]", "guest": "Ta on a site of Mo", "series": ["Guests on sites of Mo at the stacking fault on (1 1 0), with a shift of 1/4[1 -1 1] in C11b MoSi2"], "definition": "A segregation energy is that of the cell with the guest at a site, less that with it at the reference, 12.4 Å from the fault's middle. A negative one means that the fault binds the guest.", "method": "r²SCAN, with plane waves and PAW, in a fixed periodic cell of 132 sites, in which the faults lie 25 Å apart and the guest 9.0 Å from its images. The learned potential PET-MAD, which knows no charge, relaxed 15 starts, with the guest or its neighbours pushed off each site. r²SCAN relaxed every atom, from each ideal site, keeping each start's symmetry. The plane waves faded out smoothly about a cutoff of 450 eV, with Gaussian smearing of 0.2 eV, and energies are taken to zero width. It was relaxed on 3×3×1 k-points, and its energy is on 8×8×2. The DFT code's search for lower electronic states ran on each final structure, on the coarser mesh, and included magnetic ones. PBEsol and RPBE repeated the main sites as single points on r²SCAN's structures, at 300 and 300 eV. The structures were scaled by 0.998 for PBEsol and 1.010 for RPBE, which brings the pure host to that functional's own volume. There is no spin–orbit coupling, and no vibration or temperature. Neighbours are listed out to 3.14 Å, or to 1.22 times the nearest one's distance if that is more.", "known_errors": "These segregation energies haven't been checked against measurements. Wider or longer cells, or denser k-meshes, moved the energies of ten substitutional solutes in nonmagnetic elemental metals by 0.005 eV (5%) on average, and at most by 0.02. Larger cells weren't tried in compounds. A search with three times the starts and no symmetry changed one of 13 cases drawn at random, none of them an interstitial, by over 0.01 eV. That was Ni in TiN, by 0.06, which can leave its site in several directions. A metal's expansion is an estimate, corrected by the finer mesh's stress and a guessed stiffness, and can differ by 0.05 Å from its relaxed structure's.", "segregation_energy_on_the_site_nearest_the_fault's_middle_eV": {"r2SCAN": 0.014, "PBEsol": 0.016, "RPBE": 0.021}, "agreement": "The methods agree on the sign. They span 0.007, or 41% of their mean size.", "lowest_site_near_the_fault": {"height_ang": -3.35, "segregation_energy_eV": {"r2SCAN": -0.065, "PBEsol": -0.066, "RPBE": -0.065}}, "sites": [{"height_ang": -1.1, "segregation_energy_eV": {"r2SCAN": 0.014, "PBEsol": 0.016, "RPBE": 0.021}, "r2SCAN": {"without_the_guest": {"neighbours_ang": "2 Si at 2.573, 4 Si at 2.595, 2 Si at 2.606, 2 Si at 2.630", "bader_charge_e": 0.14}, "neighbours_ang": "2 Si at 2.587, 2 Si at 2.601, 4 Si at 2.612, 2 Si at 2.641", "move_off_the_site_ang": 0.01, "bader_charge_e": 0.79, "segregation_on_the_coarser_mesh_eV": 0.011}}, {"height_ang": -3.35, "segregation_energy_eV": {"r2SCAN": -0.065, "PBEsol": -0.066, "RPBE": -0.065}, "r2SCAN": {"without_the_guest": {"neighbours_ang": "2 Si at 2.596, 2 Si at 2.601, 2 Si at 2.607, 2 Si at 2.612, 2 Si at 2.623", "bader_charge_e": 0.16}, "neighbours_ang": "2 Si at 2.604, 4 Si at 2.615, 2 Si at 2.623, 2 Si at 2.629", "move_off_the_site_ang": 0.01, "bader_charge_e": 0.79, "segregation_on_the_coarser_mesh_eV": -0.07}}, {"height_ang": -5.61, "segregation_energy_eV": {"r2SCAN": -0.023}, "r2SCAN": {"without_the_guest": {"neighbours_ang": "2 Si at 2.597, 4 Si at 2.603, 2 Si at 2.609, 2 Si at 2.624", "bader_charge_e": 0.16}, "neighbours_ang": "6 Si at 2.613, 4 Si at 2.620", "move_off_the_site_ang": 0.0, "bader_charge_e": 0.78, "segregation_on_the_coarser_mesh_eV": -0.026}}, {"height_ang": -10.15, "segregation_energy_eV": {"r2SCAN": 0.0}, "r2SCAN": {"without_the_guest": {"neighbours_ang": "8 Si at 2.604, 2 Si at 2.622", "bader_charge_e": 0.16}, "neighbours_ang": "8 Si at 2.615, 2 Si at 2.619", "move_off_the_site_ang": 0.0, "bader_charge_e": 0.78, "segregation_on_the_coarser_mesh_eV": 0.001}}, {"height_ang": -12.41, "role": "the reference", "stands_at_eV": 0.0, "r2SCAN": {"without_the_guest": {"neighbours_ang": "8 Si at 2.604, 2 Si at 2.622", "bader_charge_e": 0.16}, "neighbours_ang": "8 Si at 2.615, 2 Si at 2.619", "move_off_the_site_ang": 0.0, "bader_charge_e": 0.78}}], "relaxation_volume_at_the_reference_from_the_cell's_pressure_r2SCAN_ang3": 3.2, "clean_fault_r2SCAN": {"energy_mJ_per_m2": 323, "expansion_along_the_normal_ang": -0.08, "volume_for_each_site_ang3": 13.32}, "perfect_crystal_r2SCAN": {"space_group": "I4/mmm (139)", "unstrained_cell_to_which_the_indices_refer": {"a_ang": 3.202, "b_ang": 3.202, "c_ang": 7.818, "alpha": 90.0, "beta": 90.0, "gamma": 90.0}, "bulk_modulus_at_fixed_shape_and_sites_GPa": 222}, "structures_r2SCAN": {"about": "The atoms are those nearest the guest, in Å from it, with z along the fault's normal.", "cell_ang": [[9.035, 0.0, 0.0], [4.496, 7.837, 0.0], [-2.259, 0.0, 24.824]], "at_a_height_of_-1.1_ang": ["Ta 0.000 0.000 0.000", "Si 0.026 -1.335 2.216", "Si -0.027 1.336 2.215", "Si -2.243 -1.317 -0.016", "Si 2.243 1.317 -0.017", "Si 0.010 2.611 -0.001", "Si -0.010 -2.611 -0.002", "Si 1.117 0.651 -2.272", "Si -1.118 -0.652 -2.272", "Si -2.288 1.319 -0.010", "Si 2.288 -1.319 -0.009", "Mo 2.270 -0.004 2.217", "Mo -2.271 0.004 2.217", "Mo -1.138 1.961 -2.266", "Mo 1.138 -1.962 -2.266", "Si 2.255 -2.610 2.208", "Si -2.256 2.610 2.209", "Si 2.271 2.603 2.207", "Si -2.272 -2.602 2.206", "Si -1.136 -3.271 -2.263", "Si 1.136 3.270 -2.263", "Si -3.408 0.647 -2.265", "Si 3.408 -0.648 -2.265", "Mo -2.248 -3.918 -0.008", "Mo 4.518 0.000 -0.011", "Mo -3.390 -1.966 -2.267", "Mo 3.390 1.965 -2.266", "Mo 2.269 -3.918 -0.010", "Mo 0.000 0.000 -4.531", "Si 1.149 -0.648 4.456"], "at_the_reference": ["Ta 0.000 0.000 0.000", "Si -0.020 2.614 0.000", "Si -2.257 1.318 0.000", "Si 2.257 -1.318 0.000", "Si 0.020 -2.614 0.000", "Si -1.118 -0.648 2.274", "Si -1.118 -0.647 -2.275", "Si 1.118 0.647 2.275", "Si 1.118 0.648 -2.274", "Si -2.266 -1.312 0.000", "Si 2.266 1.312 0.000", "Mo -1.141 1.969 2.284", "Mo -1.141 1.970 -2.284", "Mo 1.141 -1.970 2.284", "Mo 1.141 -1.969 -2.284", "Si -3.404 0.647 2.265", "Si 1.133 3.274 2.265", "Si -1.133 -3.274 -2.265", "Si 3.404 -0.647 -2.265", "Si -3.404 0.647 -2.265", "Si 1.133 3.275 -2.265", "Si -1.133 -3.275 2.265", "Si 3.404 -0.647 2.265", "Mo 2.248 3.918 0.000", "Mo 4.517 0.000 0.000", "Mo -3.388 -1.962 -2.278", "Mo -3.388 -1.962 2.278", "Mo 3.388 1.962 2.278", "Mo 3.388 1.962 -2.278", "Mo 0.000 0.000 -4.544"]}, "run_times": ["r²SCAN relaxation of the perfect crystal, in the DFT code (3 atoms): 56 s on 8 vCPUs (AMD EPYC).", "a search of a boundary's structures on the learned potential PET-MAD (33 atoms): 34 s on 16 vCPUs (Intel Xeon).", "r²SCAN relaxation of a fault, with single points of it and of the perfect crystal, in the DFT code (33 atoms): 749 s on 16 vCPUs (AMD EPYC).", "a search of a guest's sites and forms on the learned potential PET-MAD (132 atoms): 39 s on 16 vCPUs (AMD EPYC).", "r²SCAN runs of the wide cell without a guest, in the DFT code, 2 runs (132 atoms): 300 to 306 s each on 16 vCPUs (AMD EPYC, Intel Xeon).", "r²SCAN relaxation and single point of a guest at one site, in the DFT code, 5 runs (132 atoms): 511 to 2,508 s each on 16 vCPUs (AMD EPYC, Intel Xeon).", "PBEsol search for the perfect crystal's volume, in the DFT code (3 atoms): 12 s on 8 vCPUs (AMD EPYC).", "PBEsol single points on r²SCAN's structures, in the DFT code, 3 runs (132 atoms): 202 to 570 s each on 16 vCPUs (AMD EPYC, Intel Xeon 6975P-C, Intel Xeon Platinum 8488C).", "RPBE search for the perfect crystal's volume, in the DFT code (3 atoms): 15 s on 8 vCPUs (AMD EPYC).", "RPBE single points on r²SCAN's structures, in the DFT code, 3 runs (132 atoms): 279 to 564 s each on 16 vCPUs (AMD EPYC, AMD EPYC 9755, Intel Xeon 6975P-C)."]}